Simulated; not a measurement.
{"material": "Cmce P(010) on Pm-3m LaAlO₃(110)", "family": "junctions of semiconductors and insulators", "design": {"substrate": "LaAlO3 Pm-3m", "film": "P", "fit": 1}, "method": "One abrupt interface between two stoichiometric slabs in vacuum, at 0 K, with the film strained to the substrate. Indices are on the axes of each space group's standard setting. Each crystal was relaxed beforehand in r²SCAN+rVV10 in VASP. The learned potential PET-MAD ranked its faces and endings, and with D3 chose the arrangement, and but for magnetic metals and some other magnets set the film's thinning and inner displacements and each slab's far face, which DFT holds as they are. r²SCAN+rVV10 in our DFT code (PAW, 480 eV, dipole correction) relaxed up to 6 Å on each side of the interface, and the same atoms of each slab alone, for up to three pairs of endings. The values are those of the pair with the highest work of separation less the cost of its two cuts, which is the potential's less what the bare slabs gain in DFT. Band edges are those of the unstrained bulk crystals in HSE06, plus any spin–orbit shift from r²SCAN in VASP, lined up by the atoms' potentials in each slab's middle, and followed to the interface along any field there.", "check_against_measurements": {"summary": "The valence offsets were compared with published measurements on 103 pairs, whatever face was measured, and the conduction offsets on 40, many of them derived from measured gaps. They were 0.91 and 0.93 eV off (root mean square). Half of the valence offsets were within 0.38 eV, but 19 missed by over 1 eV, and the worst by 3.9 eV. Sorted afterwards, those with a face that is said to be made neutral by a partly filled plane, or with a warning of a field, did no better than predicting no change, and those with a gap of over 6 eV were about 1.2 eV off. The work and the dipole are unchecked. About a fifth of the library was added after this comparison: most of its magnets, ordered alloys and semimetals, every crystal of over 24 atoms, and those with Pr, Nd or a noble gas.", "properties": {"valence offset": {"bar": "missed, with a mean error in a change of 0.92 eV, against a bar of 0.35 and 1.76 for predicting no change", "least_change_taken_as_resolved": "0.95 eV"}, "conduction offset": {"bar": "missed, with a mean error in a change of 0.70 eV, against a bar of 0.35 and 1.42 for predicting no change", "least_change_taken_as_resolved": "0.95 eV"}}}, "known_limit": "Our DFT code often warns that a k-mesh, which is shifted off Γ, lacks the crystal's symmetry. For 107 bulk crystals with that warning, the HSE06 gaps were within 0.1 eV of VASP's. Its effect on the slabs is untested.", "warnings": ["Nothing tests how far the two crystals would react in time, or whether this interface could be grown. Other faces, endings or oxygen contents can give very different values."], "caution": "Some of these results are doubtful; see the notes after them.", "substrate": {"formula": "LaAlO3", "space_group": "Pm-3m", "lattice_lengths_A": [3.775, 3.775, 3.775], "face": "(110)", "cells_in_the_ending": 1, "outer_planes_before_relaxing": "O, LaAlO at 1.3 Å, O₂ at 2.7 Å (the cut goes through a plane of O₂, and leaves it partly filled, with O)", "on_the_relaxed_bare_face": "each element's outermost atom lies at a depth of 0.0 Å for O, 0.9 Å for La and 1.1 Å for Al", "hse06_gap_eV": 4.87, "r2scan_rvv10_gap_without_spin_orbit_coupling_eV": 4.0, "spin_orbit_coupling_included": true, "bare_ionisation_energy_eV": 7.39, "bare_electron_affinity_eV": 2.52}, "film": {"formula": "P", "space_group": "Cmce", "lattice_lengths_A": [3.287, 10.659, 4.484], "face": "(010)", "cells_in_the_ending": 1, "outer_planes_before_relaxing": "P₂, P₂ at 2.1 Å", "note": "The lattice lengths are the unstrained crystal's, and the bare levels the strained film's.", "hse06_gap_eV": 0.39, "r2scan_rvv10_gap_without_spin_orbit_coupling_eV": 0.01, "spin_orbit_coupling_included": false, "bare_ionisation_energy_eV": 4.71, "bare_electron_affinity_eV": 4.32}, "fit": "4 cells of P(010) on 3 of LaAlO₃(110), with [100] along [1-11], in 60.5 Å² and 185 atoms; the film is strained by +3.1% and −0.5% in the plane and +0.2% along its normal", "values": {"valence_offset_eV": 2.66, "conduction_offset_eV": -1.82, "work_of_separation_J_per_m2": 0.41, "shortest_distance_across_A": 2.77, "interface_dipole_eV": -0.02, "alignment": "straddling (type I), with the lower conduction edge in P and the higher valence edge in P"}, "standard_errors": {}, "definitions": {"valence_offset_eV": "The film's valence edge less the substrate's.", "conduction_offset_eV": "The film's conduction edge less the substrate's.", "work_of_separation_J_per_m2": "The energy to part the interface into two relaxed slabs, with the film still strained.", "shortest_distance_across_A": "The shortest distance between an atom of the substrate and one of the film.", "interface_dipole_eV": "How far joining raises the film's levels against the substrate's, from where a common vacuum level puts them."}, "search": ["the learned potential PET-MAD, with D3's dispersion, relaxed 32 placings, and has a work of separation of 0.53 J/m² for this one", "LaAlO₃ ends, before relaxing and in one cell of its face, in O, LaAlO at 1.3 Å, O₂ at 2.7 Å (the cut goes through a plane of O₂, and leaves it partly filled, with O)", "P ends, before relaxing and in one cell of its face, in P₂, P₂ at 2.1 Å"], "other_endings": [], "bonding": "shortest distance across 2.77 Å (P–O, the film's atom first); contacts within 1.17 times their covalent radii and 0.7 Å of both atoms' shortest: P–La 3.3 per nm² at 3.50–3.61 Å", "structure": {"cell_A": [[3.775, 5.338, 0.0], [-7.55, 5.338, 0.0], [0.0, 0.0, 57.6]], "symbols": "O La Al O O O La Al O O O La Al O O O La Al O O O La Al O O O La Al O O O La Al O O O La Al O O O La Al O O O La Al O O O La Al O O O La Al O O O La Al O O O La Al O O O La Al O O O La Al O O O La Al O O O La Al O O O La Al O O O La Al O O O La Al O O P P P P P P P P P P P P P P P P P P P P P P P P P P P P P P P P P P P P P P P P P P P P P P P P P P P P P P P P P P P P P P P P P P P P P P P P P P P P P P P P", "substrate_atoms": 105, "positions_from_the_learned_potential_A": [[-5.66, 4.32, 6.81], [-3.77, 10.61, 7.77], [-1.89, 8.16, 7.88], [-3.77, 7.87, 7.71], [-1.89, 6.62, 9.02], [-1.89, 9.23, 9.33], [-3.78, 7.99, 10.52], [-5.66, 5.34, 10.49], [0.0, 0.02, 10.49], [-5.66, 4.06, 11.9], [-1.89, 6.72, 11.79], [-3.77, 5.34, 13.17], [-1.89, 8.01, 13.17], [-3.77, 8.01, 13.17], [-1.89, 6.67, 14.5], [-5.66, 4.0, 14.5], [-3.77, 8.01, 15.84], [-1.89, 5.34, 15.84], [-3.77, 5.34, 15.84], [-1.89, 9.34, 17.17], [-1.89, 6.67, 17.17], [-3.77, 5.34, 18.51], [-1.89, 8.01, 18.51], [-3.77, 8.01, 18.51], [-1.89, 6.73, 19.89], [-5.66, 4.07, 19.77], [-3.78, 7.99, 21.15], [-1.89, 5.34, 21.18], [-3.78, 5.36, 21.19], [-1.88, 9.21, 22.32], [-1.89, 6.58, 22.68], [-3.76, 5.28, 23.93], [-1.88, 8.13, 23.76], [-3.78, 7.88, 23.92], [-5.66, 4.25, 24.87], [1.89, 4.32, 6.81], [0.0, 5.28, 7.77], [1.89, 2.82, 7.88], [0.0, 2.53, 7.71], [-5.66, 6.62, 9.02], [1.89, 3.9, 9.33], [-0.0, 2.65, 10.52], [1.89, 5.34, 10.49], [0.0, 5.36, 10.49], [1.89, 4.06, 11.9], [-5.66, 6.72, 11.79], [0.0, 0.0, 13.17], [1.89, 2.67, 13.17], [0.0, 2.67, 13.17], [-5.66, 6.67, 14.5], [1.89, 4.0, 14.5], [0.0, 2.67, 15.84], [-5.66, 5.34, 15.84], [0.0, 0.0, 15.84], [1.89, 4.0, 17.17], [-5.66, 6.67, 17.17], [0.0, 0.0, 18.51], [-5.66, 8.01, 18.51], [0.0, 2.67, 18.51], [-5.66, 6.72, 19.9], [1.89, 4.07, 19.76], [-0.0, 2.64, 21.15], [-5.67, 5.34, 21.2], [0.0, 0.01, 21.18], [1.87, 3.87, 22.32], [-5.67, 6.58, 22.69], [-3.78, 10.63, 24.03], [1.88, 2.8, 23.77], [-0.0, 2.53, 23.94], [1.88, 4.27, 24.85], [-1.89, 4.32, 6.81], [-3.77, 5.28, 7.77], [-1.89, 2.82, 7.88], [0.0, 7.87, 7.71], [1.89, 6.62, 9.02], [-1.89, 3.9, 9.33], [-0.0, 7.99, 10.52], [-1.89, 5.34, 10.49], [-3.77, 5.36, 10.49], [-1.89, 4.06, 11.9], [-1.89, 1.38, 11.79], [0.0, 5.34, 13.17], [-1.89, 2.67, 13.17], [-3.77, 2.67, 13.17], [-1.89, 1.33, 14.5], [-1.89, 4.0, 14.5], [-0.0, 8.01, 15.84], [1.89, 5.34, 15.84], [0.0, 5.34, 15.84], [-1.89, 4.0, 17.17], [-1.89, 1.33, 17.17], [0.0, 5.34, 18.51], [-1.89, 2.67, 18.51], [-0.0, 8.01, 18.51], [-1.88, 1.39, 19.9], [-1.89, 4.08, 19.76], [-0.0, 7.99, 21.14], [1.89, 5.34, 21.19], [0.0, 5.37, 21.18], [-1.88, 3.86, 22.3], [1.9, 6.58, 22.68], [0.0, 5.29, 23.91], [-1.88, 2.8, 23.76], [0.01, 7.88, 23.91], [-1.88, 4.3, 24.81], [-2.33, 3.34, 50.79], [-0.69, 8.19, 50.78], [-1.64, 2.85, 48.72], [2.39, 6.01, 48.71], [0.53, 7.32, 45.47], [-3.5, 4.17, 45.46], [1.22, 6.84, 43.38], [-0.41, 1.98, 43.37], [-2.3, 3.32, 40.13], [-0.67, 8.17, 40.12], [-1.61, 2.83, 38.04], [2.42, 5.98, 38.03], [0.53, 7.32, 34.79], [-3.5, 4.17, 34.78], [1.22, 6.84, 32.69], [-0.41, 1.98, 32.68], [-2.43, 3.39, 29.51], [-0.81, 8.25, 29.47], [-1.74, 2.89, 27.45], [2.36, 6.07, 27.39], [-6.1, 6.01, 50.79], [3.08, 5.52, 50.78], [-5.41, 5.52, 48.72], [-1.38, 8.68, 48.71], [-3.24, 9.99, 45.47], [0.28, 1.5, 45.46], [-2.56, 9.51, 43.38], [-4.18, 4.65, 43.37], [-6.07, 5.99, 40.13], [3.11, 5.5, 40.12], [-5.39, 5.5, 38.04], [-1.35, 8.65, 38.03], [-3.24, 9.99, 34.79], [0.28, 1.5, 34.78], [-2.56, 9.51, 32.69], [-4.18, 4.65, 32.68], [-6.17, 6.07, 29.47], [3.01, 5.56, 29.47], [-5.56, 5.6, 27.38], [-1.44, 8.74, 27.38], [-0.44, 6.01, 50.79], [-2.58, 5.52, 50.78], [0.25, 5.52, 48.72], [0.5, 3.34, 48.71], [-1.35, 4.65, 45.47], [-1.61, 6.84, 45.46], [-0.67, 4.17, 43.38], [1.48, 4.65, 43.37], [-0.41, 5.99, 40.13], [-2.56, 5.5, 40.12], [0.27, 5.5, 38.04], [0.53, 3.32, 38.03], [-1.35, 4.65, 34.79], [-1.61, 6.84, 34.78], [-0.67, 4.17, 32.69], [1.48, 4.65, 32.68], [-0.52, 6.06, 29.36], [-2.67, 5.57, 29.36], [0.23, 5.54, 27.3], [0.42, 3.34, 27.39], [-4.22, 8.68, 50.79], [1.2, 2.85, 50.78], [-3.53, 8.19, 48.72], [-3.27, 6.01, 48.71], [-5.13, 7.32, 45.47], [2.16, 4.17, 45.46], [-4.44, 6.84, 43.38], [-2.3, 7.32, 43.37], [-4.18, 8.66, 40.13], [1.22, 2.83, 40.12], [-3.5, 8.17, 38.04], [-3.24, 5.98, 38.03], [-5.13, 7.32, 34.79], [2.16, 4.17, 34.78], [-4.44, 6.84, 32.69], [-2.3, 7.32, 32.68], [-4.28, 8.71, 29.49], [1.11, 2.92, 29.48], [-3.62, 8.29, 27.4], [-3.42, 6.11, 27.3]], "relaxed_positions_A": [[-5.66, 4.32, 6.81], [-3.77, 10.61, 7.77], [-1.89, 8.16, 7.88], [-3.77, 7.87, 7.71], [-1.89, 6.62, 9.02], [-1.89, 9.23, 9.33], [-3.78, 7.99, 10.52], [-5.66, 5.34, 10.49], [0.0, 0.02, 10.49], [-5.66, 4.06, 11.9], [-1.89, 6.72, 11.79], [-3.77, 5.34, 13.17], [-1.89, 8.01, 13.17], [-3.77, 8.01, 13.17], [-1.89, 6.67, 14.5], [-5.66, 4.0, 14.5], [-3.77, 8.01, 15.84], [-1.89, 5.34, 15.84], [-3.77, 5.34, 15.84], [-1.89, 9.34, 17.17], [-1.89, 6.67, 17.17], [-3.77, 5.34, 18.51], [-1.89, 8.01, 18.51], [-3.77, 8.01, 18.51], [-1.89, 6.73, 19.91], [-5.66, 4.07, 19.77], [-3.78, 7.99, 21.17], [-1.89, 5.34, 21.19], [-3.77, 5.36, 21.2], [-1.88, 9.22, 22.34], [-1.89, 6.59, 22.69], [-3.76, 5.3, 23.93], [-1.88, 8.15, 23.78], [-3.78, 7.87, 23.94], [-5.66, 4.27, 24.87], [1.89, 4.32, 6.81], [0.0, 5.28, 7.77], [1.89, 2.82, 7.88], [0.0, 2.53, 7.71], [-5.66, 6.62, 9.02], [1.89, 3.9, 9.33], [-0.0, 2.65, 10.52], [1.89, 5.34, 10.49], [0.0, 5.36, 10.49], [1.89, 4.06, 11.9], [-5.66, 6.72, 11.79], [0.0, 0.0, 13.17], [1.89, 2.67, 13.17], [0.0, 2.67, 13.17], [-5.66, 6.67, 14.5], [1.89, 4.0, 14.5], [0.0, 2.67, 15.84], [-5.66, 5.34, 15.84], [0.0, 0.0, 15.84], [1.89, 4.0, 17.17], [-5.66, 6.67, 17.17], [0.0, 0.0, 18.51], [-5.66, 8.01, 18.51], [0.0, 2.67, 18.51], [-5.66, 6.73, 19.91], [1.89, 4.07, 19.77], [0.0, 2.64, 21.17], [-5.67, 5.34, 21.2], [-0.0, 0.02, 21.19], [1.88, 3.87, 22.33], [-5.67, 6.59, 22.7], [-3.79, 10.64, 24.0], [1.88, 2.81, 23.79], [-0.0, 2.52, 23.96], [1.88, 4.29, 24.86], [-1.89, 4.32, 6.81], [-3.77, 5.28, 7.77], [-1.89, 2.82, 7.88], [0.0, 7.87, 7.71], [1.89, 6.62, 9.02], [-1.89, 3.9, 9.33], [-0.0, 7.99, 10.52], [-1.89, 5.34, 10.49], [-3.77, 5.36, 10.49], [-1.89, 4.06, 11.9], [-1.89, 1.38, 11.79], [0.0, 5.34, 13.17], [-1.89, 2.67, 13.17], [-3.77, 2.67, 13.17], [-1.89, 1.33, 14.5], [-1.89, 4.0, 14.5], [0.0, 8.01, 15.84], [1.89, 5.34, 15.84], [0.0, 5.34, 15.84], [-1.89, 4.0, 17.17], [-1.89, 1.33, 17.17], [0.0, 5.34, 18.51], [-1.89, 2.67, 18.51], [0.0, 8.01, 18.51], [-1.89, 1.39, 19.91], [-1.89, 4.08, 19.77], [0.0, 7.98, 21.16], [1.89, 5.34, 21.2], [0.0, 5.37, 21.19], [-1.88, 3.87, 22.32], [1.9, 6.59, 22.69], [-0.0, 5.31, 23.93], [-1.88, 2.82, 23.78], [0.01, 7.88, 23.94], [-1.88, 4.31, 24.84], [-2.42, 3.42, 50.94], [-0.78, 8.26, 50.93], [-1.73, 2.93, 48.87], [2.3, 6.08, 48.86], [0.44, 7.4, 45.62], [-3.59, 4.24, 45.61], [1.13, 6.91, 43.52], [-0.5, 2.06, 43.51], [-2.39, 3.4, 40.27], [-0.76, 8.25, 40.26], [-1.7, 2.91, 38.18], [2.33, 6.06, 38.17], [0.44, 7.4, 34.93], [-3.59, 4.24, 34.92], [1.13, 6.91, 32.84], [-0.5, 2.06, 32.83], [-2.42, 3.4, 29.6], [-0.8, 8.27, 29.58], [-1.74, 2.91, 27.51], [2.37, 6.08, 27.48], [-6.2, 6.08, 50.94], [2.99, 5.59, 50.93], [-5.5, 5.59, 48.87], [-1.48, 8.75, 48.86], [-3.33, 10.07, 45.62], [0.19, 1.58, 45.61], [-2.65, 9.58, 43.52], [-4.27, 4.73, 43.51], [-6.16, 6.07, 40.27], [3.02, 5.58, 40.26], [-5.48, 5.58, 38.18], [-1.44, 8.73, 38.17], [-3.33, 10.07, 34.93], [0.19, 1.58, 34.92], [-2.65, 9.58, 32.84], [-4.27, 4.73, 32.83], [-6.16, 6.08, 29.6], [3.01, 5.57, 29.58], [-5.52, 5.61, 27.49], [-1.46, 8.75, 27.47], [-0.53, 6.08, 50.94], [-2.67, 5.59, 50.93], [0.16, 5.59, 48.87], [0.41, 3.41, 48.86], [-1.44, 4.73, 45.62], [-1.7, 6.91, 45.61], [-0.76, 4.24, 43.52], [1.39, 4.73, 43.51], [-0.5, 6.07, 40.27], [-2.65, 5.58, 40.26], [0.18, 5.58, 38.18], [0.44, 3.39, 38.17], [-1.44, 4.73, 34.93], [-1.7, 6.91, 34.92], [-0.76, 4.24, 32.84], [1.39, 4.73, 32.83], [-0.5, 6.08, 29.5], [-2.64, 5.59, 29.51], [0.23, 5.56, 27.41], [0.42, 3.36, 27.47], [-4.31, 8.75, 50.94], [1.11, 2.92, 50.93], [-3.62, 8.26, 48.87], [-3.36, 6.08, 48.86], [-5.22, 7.4, 45.62], [2.07, 4.24, 45.61], [-4.54, 6.91, 43.52], [-2.39, 7.4, 43.51], [-4.27, 8.73, 40.27], [1.13, 2.91, 40.26], [-3.59, 8.25, 38.18], [-3.33, 6.06, 38.17], [-5.22, 7.4, 34.93], [2.07, 4.24, 34.92], [-4.54, 6.91, 32.84], [-2.39, 7.4, 32.83], [-4.28, 8.72, 29.59], [1.1, 2.93, 29.59], [-3.62, 8.29, 27.47], [-3.38, 6.11, 27.43]], "largest_force_eV_per_A": 0.078}, "notes_on_the_results": {"warnings": ["LaAlO₃'s bare levels, and so the dipole, are those of its partly filled plane, and may be far from a real surface's. So may the line-up, where the crystals hardly bond.", "r²SCAN all but closes P's gap, so its edges are less sure."]}, "run_times": ["structure search with the learned potential PET-MAD and D3 (185 atoms): 483 s on 16 vCPUs (AMD EPYC).", "r²SCAN+rVV10 potentials and edges of a bulk crystal in our DFT code, 2 runs (4 to 5 atoms): 4 to 6 s each on 16 vCPUs (AMD EPYC).", "HSE06 band edges of a bulk crystal in our DFT code, 2 runs (4 to 5 atoms): 5 to 7 s each on 16 vCPUs (AMD EPYC).", "r²SCAN+rVV10 relaxation of a slab in our DFT code, 3 runs (80 to 185 atoms): 96 to 1,523 s each on 16 vCPUs (Intel Xeon).", "r²SCAN+rVV10 single point of a slab in our DFT code, 3 runs (80 to 185 atoms): 47 to 271 s each on 16 vCPUs (Intel Xeon)."]}